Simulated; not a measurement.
{"formula": "Mn5Al", "space_group": "Cmmm", "property": "altermagnetism and spin splitting", "method": {"name": "r²SCAN", "program": "dft", "known_error": "Its classing of a given order agreed with a second analysis for all 137 antiferromagnets in our tests, so it is as sure as the calculated order and structure."}, "notes": ["The remaining notes are on the crystal's structure and ground state.", "r²SCAN can give a metal moments that are too large, or that the real one lacks, and can choose the wrong order.", "r²SCAN's large moments on Mn made several metals' volumes over 5% too large in our tests."], "caution": "The crystal's structure or ground state is in some doubt; see the notes after the results.", "values": {"is_altermagnet": false, "largest_spin_moment_within_a_sphere_μB": 3.82}, "structure": {"cell": {"a": 4.358, "b": 9.27, "c": 4.367}, "sites": [["Mn", "2a", 0, 0, 0], ["Mn", "4i", 0, 0.3326, 0], ["Mn", "4j", 0, 0.1732, 0.5], ["Al", "2c", 0.5, 0, 0.5]], "relaxed_in": "r²SCAN", "starting_structure": "a guess, made by putting other elements into a known structure and scaling its cell"}, "ground_state": {"method": "r²SCAN", "program": "dft", "energy_above_hull_meV_per_atom": 17, "magnetic_order": "antiferromagnetic"}, "notes_on_the_results": {"notes": ["In the calculated order, spins are opposed in all of the Mn3–Mn3 pairs at 2.60 Å and in all of the Mn2–Mn3 pairs at 2.64 Å. An element's sites are numbered as they come in the structure. The real crystal's pattern can be another.", "It isn't an altermagnet, since a translation takes one spin's atoms to the other's, which makes the two spins' bands the same at every k-point. None of the orders that were searched is one.", "The remaining notes are on the crystal's structure and ground state.", "The crystal's relaxation moved far from the starting structure."]}}